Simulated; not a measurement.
{"reaction": "Ru(CH2CHCHCH2)(PhEt) + Br → Ru(cyclo[C(CH2CH2)CHCHCHCHCH])(CH2CHCHCH2) + HBr", "what": "Abstraction in the gas: Br takes H from C.", "abbreviations": {"PhEt": "ethylbenzene, C8H10", "CH2CHCHCH2": "butadiene"}, "about": "One reaction of two uncharged molecules in the gas. The first is a precursor for atomic layer or chemical vapour deposition, a fragment of one or the product of its earlier exchanges, and the other a co-reactant, etchant, by-product or radical that it may meet. Such reactions run where doses overlap, and are only analogues of those on a surface. The reaction was listed by rule, so the same pair may react faster in another way, and its molecules may never have been made. Each is taken as a monomer, though some, such as BH3 and many of Al's, dimerise. Formulas show which atoms are joined, and no multiple bonds.", "method": {"program": "PySCF 2.15.1, in Gaussian basis sets with density fitting. Elements beyond Kr have scalar-relativistic core potentials, and lighter ones no relativity.", "search": "The learned potential OrbMol-v2 searched each molecule's shapes, conformers and spins. It sought the path from random guesses with the bonds half made, and by drawing the free molecules together, and followed each saddle down on both sides. Isomers of one complex are taken to interconvert freely.", "structures": "The lowest few forms of each molecule and the lowest path's saddles were relaxed in ωB97X-D3(BJ), in def2-TZVP with def2-SVP on C and H. So were that path's intermediates, and the reactants' complex and the deepest one where the potential binds them by over 34 kJ/mol, in one whole spin. That functional also gave the harmonic vibrations (by finite differences), the dipoles, the Mayer bond orders and the Hirshfeld charges, whose free atoms are spherical, spin-restricted Hartree–Fock ones.", "energies": "Single points on those structures in def2-TZVPD, with no counterpoise correction. ωB97M-V is the main method, and each molecule has the spin that is lowest in it. Open shells are unrestricted, and so is a singlet saddle, pair's complex or molecule with a partly filled d shell, where ωB97X-D3(BJ) finds that lower. Those states were tested for stability only in that functional, from which the others start. The d⁰ molecules of Cr, Ru and Os were tested too, unless a doubt says otherwise, but are taken as open shells only where all four functionals prefer that by 8 kJ/mol or more, since exact exchange favours it. Other singlet molecules are restricted and untested. r²SCAN has no exact exchange, and usually puts barriers too low. Spin–orbit coupling is left out, but for the levels of free O, OH and halogen atoms, which are from separate first-order PBE0 runs in our DFT code.", "thermal_terms": "Ideal gases at 1 bar, of rigid rotors with unscaled harmonic vibrations, each in one conformer. The entropy of modes under about 100 cm⁻¹ is damped by Grimme's formula. All the methods share these terms.", "rates": "Transition-state theory from the free reactants over each saddle, with Eckart's tunnelling. That is in series with their meeting, as hard spheres 5 Å across, and with the products' parting, by detailed balance with such a meeting (or for a single product, with its falling apart at kT/h). They're forward rates, in the limit of high pressure, with any complex in a steady state. An error of 10 kJ/mol changes one eightfold at 300 °C. The shared entropies' error can be tenfold too, and isn't in the spread."}, "known_errors": ["Against measurements on small molecules, ωB97M-V missed three of our five marks. Its reaction enthalpies are off by 7 kJ/mol on average (8%) in 27 cases with no transition metal, which passed, and by 20 (24%) in 14 with one, which missed. Its 16 rates of abstraction are off threefold on average, which passed. Its 12 other rates are off twentyfold, and their changes between like cases by 106%, which missed. The worst are its only two of transition metals: Ti(NMe2)4 with NH3 is ten million times too slow, for no known reason, and Fe(CO)4 with H2, which changes spin, 20,000 times too fast. Its 20 activation energies are off by 7 kJ/mol (42%), which missed. In that order CCSD(T), which lacks that Ti case, is off by 6%, 16%, elevenfold, eightfold and 21%. Four more cases have no calculated rate. Nearly all the rates are of silanes and germanes, and none is of Mo, W, Ru, Rh or Ir, nor of an exchange between centres, a silylation, an addition to an oxo or a transfer of O.", "In 47 random cases with a rate, most of them small, a separate search from other random starts gave one over ten times higher in 1 (2%), by 300,000 times, and over ten times lower in 2.", "DFT refines only the potential's lowest saddle for a stage, unless that fails. "], "molecules": {"Ru(CH2CHCHCH2)(PhEt)": {"spin": "singlet", "reacting_bonds": ["C–H 1.10 Å, order 0.97"], "charges_e": ["Ru +0.32", "C -0.12"], "dipole_D": 2.41, "symmetry_number": 1}, "Br": {"spin": "doublet", "dipole_D": 0.0, "symmetry_number": 1}, "Ru(cyclo[C(CH2CH2)CHCHCHCHCH])(CH2CHCHCH2)": {"spin": "doublet", "charges_e": ["Ru +0.32"], "dipole_D": 2.38, "symmetry_number": 1}, "HBr": {"spin": "singlet", "reacting_bonds": ["Br–H 1.42 Å, order 0.99"], "charges_e": ["Br -0.10"], "dipole_D": 0.95, "symmetry_number": 1}}, "reaction_enthalpy_at_298_K_kJ_mol": {"ωB97M-V": 63.9, "PW6B95-D3(BJ)": 56.8, "PBE0-D3(BJ)": 50.5, "r²SCAN-D4": 37.0, "range": "26.9 kJ/mol, 52% of their mean size", "signs": "agree"}, "of_which_zero_point_kJ_mol": -23.0, "reaction_entropy_at_298_K_J_mol_K": 28.6, "ωB97M-V_reaction_free_energy_at_1_bar_kJ_mol": {"100 °C": 53.0, "200 °C": 49.5, "300 °C": 45.7, "400 °C": 41.9}, "paths": [{"whole_spin": "doublet", "tries": 76, "path": "The lowest found. A lower one may exist.", "stages": [{"no_barrier": "On the potential the free products can fall together into the reactants' complex with no barrier. ωB97X-D3(BJ) single points at 18 places on that approach, from +6 to -203 kJ/mol over those molecules in their lowest spins, show none over 4 kJ/mol, though one between two of them wouldn't show, and that functional and basis tend to bind more than ωB97M-V does."}], "lowest_complexes_found": [{"what": "the reactants' complex", "enthalpy_over_the_free_reactants_at_298_K_kJ_mol": {"ωB97M-V": -117.5, "PW6B95-D3(BJ)": -123.4, "PBE0-D3(BJ)": -125.8, "r²SCAN-D4": -134.8, "range": "17.3 kJ/mol, 14% of their mean size", "signs": "agree"}, "entropy_at_298_K_J_mol_K": -97.7, "parting": ["C–H 1.10 Å, order 0.97"], "forming": ["Br–H 3.50 Å, order 0.00"], "other_bonds_between_the_two": ["Ru–Br 2.47 Å, order 0.78"], "charge_on_the_first_reactants_atoms_e": 0.37, "spin_on_them": 0.93}]}], "rates": {"no_saddle": "The methods enter only by the reaction's free energy, so their agreement says nothing of the rate's error.", "°C": [100, 200, 300, 400], "log10_rate_constant_cm3_per_molecule_and_s": {"ωB97M-V": [-17.0, -15.0, -13.6, -12.7], "PW6B95-D3(BJ)": [-16.0, -14.2, -13.0, -12.1], "PBE0-D3(BJ)": [-15.1, -13.5, -12.4, -11.6], "r²SCAN-D4": [-13.2, -12.0, -11.2, -10.6], "range": [3.8, 3.0, 2.4, 2.1]}, "ωB97M-V_log10_chance_per_collision": [-7.4, -5.5, -4.2, -3.3], "ωB97M-V_limited_at_300_°C_by": "the products' parting, so this is only a ceiling, and the need to line up can make the real rate far lower"}, "doubts": ["Some of these results are doubtful; see the notes after them."], "notes_on_the_results": {"doubts": ["At 100 °C and 1 bar a complex's free energy in ωB97M-V is 80 kJ/mol under both the free reactants' and the products'. So once collisions have cooled it the pair can be held there, and the products may come far more slowly than this rate, which counts only free reactants."]}, "run_times": ["search over shapes, conformers and spins, with the learned potential OrbMol-v2, 2 runs (28 to 29 atoms): 184 to 203 s each on 16 vCPUs (AMD EPYC).", "ωB97X-D3(BJ) relaxations and vibrations, and single points in four functionals, in PySCF (29 atoms): 4,377 s on 8 vCPUs (AMD EPYC).", "ωB97X-D3(BJ) relaxations and vibrations, and single points in four functionals, in PySCF, 2 runs (1 to 2 atoms): 7 to 10 s each on 4 vCPUs (AMD EPYC).", "ωB97X-D3(BJ) relaxations and vibrations, and single points in four functionals, in PySCF (28 atoms): 6,831 s on 16 vCPUs (AMD EPYC).", "search over shapes, conformers and spins, with the learned potential OrbMol-v2 (2 atoms): 14 s on 4 vCPUs (AMD EPYC).", "search for a reaction's path, with the learned potential OrbMol-v2 (30 atoms): 1,117 s on 16 vCPUs (AMD EPYC).", "ωB97X-D3(BJ) single points along a path, in PySCF (30 atoms): 5,207 s on 16 vCPUs (AMD EPYC).", "ωB97X-D3(BJ) relaxation of a complex, its vibrations, and single points in four functionals, in PySCF (30 atoms): 14,333 s on 16 vCPUs (AMD EPYC)."]}